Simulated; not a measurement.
{"formula": "SrAg3Ge", "space_group": "P4/nmm", "property": "plasma frequency and Fermi velocity", "method": {"name": "r²SCAN", "program": "The DFT code and BoltzTraP2 26.3.1", "known_error": "In our tests on 28 metals, its plasma frequencies missed the measured ones by 13% in the median and were mostly too high, most of all in the magnets Fe and FeSn, at 1.7 and 2.6 times the measured."}, "notes": ["BoltzTraP2 interpolated the bands from 245 irreducible k-points. The sums over the Fermi surface are at 300 K, without spin–orbit coupling. The plasma frequency is Drude's, unscreened. All electrons are taken to have one mean free path λ, which isn't calculated. Correlations that make electrons heavier are left out."], "values": {"plasma_frequency_eV": 4.11, "rms_fermi_velocity_1e5_m_per_s": 5.75, "resistivity_times_mean_free_path_1e-16_ohm_m2": 18.6, "lowest_plasma_frequency_eV": 3.39, "highest_plasma_frequency_eV": 5.25, "resistivity_times_mean_free_path_along_best_axis_1e-16_ohm_m2": 12.0, "resistivity_times_mean_free_path_along_worst_axis_1e-16_ohm_m2": 25.5}, "structure": {"origin_choice": 2, "cell": {"a": 6.155, "c": 5.88}, "sites": [["Sr", "2a", 0.75, 0.25, 0], ["Ag", "2c", 0.25, 0.25, 0.1958], ["Ag", "4e", 0, 0, 0.5], ["Ge", "2c", 0.25, 0.25, 0.7533]], "relaxed_in": "r²SCAN", "starting_structure": "a guess, made by putting other elements into another crystal's structure, and relaxing or resizing it with learned potentials"}, "ground_state": {"method": "r²SCAN", "program": "dft", "energy_above_hull_meV_per_atom": 52, "magnetic_order": "none"}, "notes_on_the_results": {"notes": ["The plasma frequency is 3.39 eV in the ab plane and 5.25 along c, with a root mean square of 4.11. On their own k-mesh, these sums have 0.43 states per eV and atom at the Fermi level.", "The resistivity times λ is 25.5 × 10⁻¹⁶ Ω m² in the ab plane and 12.0 along c, with a harmonic mean of 18.6."]}, "run_times": {"this_property": ["r²SCAN single point with band energies (10 atoms, 200 k-points, bands at 45 k-points): 22 s on 4 vCPUs (AMD EPYC).", "r²SCAN single point with band energies, 4 runs (10 atoms, 200 k-points): from 10 s (bands at 100 k-points) to 17 s (bands at 320 k-points) on 16 vCPUs (AMD EPYC), summing to 54 s.", "BoltzTraP2, band interpolation and Boltzmann transport, 3 runs (10 atoms, 4 bands): from 5 s (45 irreducible k-points) to 6 s (100 irreducible k-points) on 4 vCPUs (AMD EPYC), summing to 16 s.", "Together these used 17 vCPU-minutes."]}}